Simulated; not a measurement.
{"material": "R3m NiS(02-21) on Pm-3m Ca₃PN(110)", "family": "metals on semiconductors and insulators", "design": {"substrate": "Ca3PN", "film": "NiS", "fit": 1}, "method": "One abrupt interface between two stoichiometric slabs in vacuum, at 0 K, with the film strained to the substrate. Indices are on the axes of each space group's standard setting. Each crystal was relaxed beforehand in r²SCAN+rVV10 in VASP. The learned potential PET-MAD ranked its faces and endings, and with D3 chose the arrangement, and but for magnetic metals and some other magnets set the film's thinning and inner displacements and each slab's far face, which DFT holds as they are. r²SCAN+rVV10 in our DFT code (PAW, 480 eV, dipole correction) relaxed up to 6 Å on each side of the interface, and the same atoms of each slab alone, for up to three pairs of endings. The values are those of the pair with the highest work of separation less the cost of its two cuts, which is the potential's less what the bare slabs gain in DFT. Band edges are those of the unstrained bulk crystals in HSE06, plus any spin–orbit shift from r²SCAN in VASP, lined up by the atoms' potentials in each slab's middle, and followed to the interface along any field there.", "check_against_measurements": {"summary": "The barriers were compared with published measurements on 249 pairs, whatever face was measured and with a pair's two barriers related by its measured gap, and were 0.45 eV off for electrons and 0.53 for holes (root mean square), with the largest misses on wide gaps. Their differences between two substrates under one metal beat predicting none, though for electrons only narrowly without the gaps of over 5 eV, but those between two metals on one substrate didn't: they were 0.44 eV off against 0.38, though 70% of those measured at 0.2 eV or more had the right sign. The works were compared with those of 62 pairs, mostly from liquid drops on ceramics or glass and then raised by 28% (the median by which the solid metals' calculated surface energies exceed their liquids' measured surface tensions), and were 0.76 J/m² too high on average, most of all on nitrides, SiC and diamond, and their differences were worse than predicting none (1.04 against 0.54 J/m²). The dipole is unchecked. Where two metals' barriers were calculated to differ by 0.65 eV or more, the measured difference was typically a third of that, so a ranking of metals is the calculation's, and may not hold in real contacts. The 25 electron barriers that were calculated at 0.6 eV or less, with 1.5 eV or more for holes, were 0.5 eV too low on average. About a fifth of the library was added after this comparison: most of its magnets, ordered alloys and semimetals, every crystal of over 24 atoms, and those with Pr, Nd or a noble gas. Eleven electron barriers with those metals, seven of them Cr's, were then 0.77 eV off, or 0.43 without Cr on BN, which was 2.2 eV too low. Three more were stopped unfinished.", "properties": {"electron barrier": {"bar": "missed, with an error in a change of substrate of 0.63 eV, against a bar of 0.40 and 1.31 for predicting no change", "least_change_taken_as_resolved": "0.65 eV"}, "hole barrier": {"bar": "missed, with an error in a change of substrate of 0.80 eV, against a bar of 0.40 and 1.71 for predicting no change", "least_change_taken_as_resolved": "0.8 eV"}}, "failed": {"a barrier's change between two metals on one substrate": "an error of 0.44 eV, against a bar of 0.40 and 0.38 for predicting no change", "work of separation": "an error in a change of 1.04 J/m², against a bar of 0.45 and 0.54 for predicting no change"}}, "known_limit": "Against measurements of liquid metals on crystals with a gap, this method's works of separation did worse than predicting no change. They are those of ideal, clean faces, and can be many times the measured ones, above all on diamond, SiC and nitrides.", "warnings": ["Nothing tests how far the two crystals would react in time, or whether this interface could be grown. Other faces, endings or oxygen contents can give very different values."], "caution": "Some of these results are doubtful; see the notes after them.", "substrate": {"formula": "Ca3PN", "space_group": "Pm-3m", "lattice_lengths_A": [4.697, 4.697, 4.697], "face": "(110)", "cells_in_the_ending": 1, "outer_planes_before_relaxing": "Ca, CaPN at 1.7 Å (the cut goes through a plane of Ca₂, and leaves it partly filled, with Ca)", "on_the_relaxed_bare_face": "each element's outermost atom lies at a depth of 0.0 Å for Ca, 1.0 Å for N and 1.3 Å for P", "hse06_gap_eV": 1.62, "r2scan_rvv10_gap_without_spin_orbit_coupling_eV": 1.11, "spin_orbit_coupling_included": false, "bare_ionisation_energy_eV": 2.18, "bare_electron_affinity_eV": 0.56}, "film": {"formula": "NiS", "space_group": "R3m", "lattice_lengths_A": [9.471, 9.471, 3.118], "face": "(02-21)", "cells_in_the_ending": 1, "outer_planes_before_relaxing": "Ni, S₂ at 0.9 Å, Ni₂ at 1.2 Å, S at 1.7 Å", "on_the_relaxed_bare_face": "each element's outermost atom lies at a depth of 0.0 Å for S and 0.6 Å for Ni", "note": "The lattice lengths are the unstrained crystal's, and the bare levels the strained film's.", "bare_work_function_eV": 5.35}, "fit": "2 cells of NiS(02-21) on 2 of Ca₃PN(110), with [01-1-4] along [1-10], in 62.4 Å² and 130 atoms; the film is strained by −0.8% and −3.3% in the plane and +2.3% along its normal", "values": {"electron_barrier_eV": 1.62, "hole_barrier_eV": -0.0, "work_of_separation_J_per_m2": 1.37, "shortest_distance_across_A": 1.8, "interface_dipole_eV": 3.17}, "standard_errors": {"electron_barrier_eV": 0.2, "hole_barrier_eV": 0.2, "interface_dipole_eV": 0.2}, "definitions": {"electron_barrier_eV": "The substrate's conduction edge less the Fermi level.", "hole_barrier_eV": "The Fermi level less the substrate's valence edge.", "work_of_separation_J_per_m2": "The energy to part the interface into two relaxed slabs, with the film still strained.", "shortest_distance_across_A": "The shortest distance between an atom of the substrate and one of the film.", "interface_dipole_eV": "How far joining raises the film's levels against the substrate's, from where a common vacuum level puts them.", "standard_errors": "Rough allowances for tied endings, a field in a slab, charge in r²SCAN's bands or a semimetal's gap on the k-mesh. They aren't statistical, and leave out the method's own error."}, "search": ["the learned potential PET-MAD, with D3's dispersion, relaxed 32 placings, and has a work of separation of 1.61 J/m² for this one", "Ca₃PN ends, before relaxing and in one cell of its face, in Ca, CaPN at 1.7 Å (the cut goes through a plane of Ca₂, and leaves it partly filled, with Ca)", "NiS ends, before relaxing and in one cell of its face, in Ni, S₂ at 0.9 Å, Ni₂ at 1.2 Å, S at 1.7 Å"], "other_endings": [], "bonding": "shortest distance across 1.80 Å (Ni–N, the film's atom first); contacts within 1.17 times their covalent radii and 0.7 Å of both atoms' shortest: Ni–N 1.6 per nm² at 1.80 Å, S–Ca 11.2 per nm² at 2.76–3.09 Å, Ni–Ca 6.4 per nm² at 2.88–3.48 Å", "structure": {"cell_A": [[0.0, 6.643, 0.0], [-9.395, 0.0, 0.0], [0.0, 0.0, 50.4]], "symbols": "Ca Ca P N Ca Ca Ca P N Ca Ca Ca P N Ca Ca Ca P N Ca Ca Ca P N Ca Ca Ca P N Ca Ca Ca P N Ca Ca Ca P N Ca Ca Ca P N Ca Ca Ca P N Ca Ca Ca P N Ca Ca Ca P N Ca Ca Ca P N Ca Ca Ca P N Ca S Ni Ni S S Ni S Ni Ni S S Ni S Ni Ni S S Ni S Ni Ni S S Ni S Ni Ni S S Ni S Ni Ni S S Ni S Ni Ni S S Ni S Ni Ni S S Ni S Ni Ni S S Ni S Ni Ni S S Ni", "substrate_atoms": 70, "positions_from_the_learned_potential_A": [[-2.35, 5.43, 7.51], [-4.7, 3.08, 8.55], [-4.7, 6.52, 8.86], [-2.35, 3.47, 8.57], [-2.35, 1.42, 10.04], [-2.35, 4.7, 10.54], [-4.7, 0.04, 11.94], [-4.7, 3.27, 12.0], [-2.35, 6.62, 11.93], [-2.35, 4.98, 13.58], [-2.35, 1.66, 13.58], [-4.7, 3.32, 15.24], [-4.7, 0.0, 15.24], [-2.35, 3.32, 15.24], [-2.35, 1.66, 16.9], [-2.35, 4.98, 16.9], [-4.7, 0.0, 18.57], [-4.7, 3.32, 18.57], [-2.35, 0.0, 18.57], [-2.35, 4.98, 20.23], [-2.35, 1.66, 20.23], [-4.7, 3.32, 21.89], [-4.7, 0.0, 21.89], [-2.35, 3.32, 21.89], [-2.35, 1.66, 23.55], [-2.35, 4.98, 23.55], [-4.69, 0.02, 25.23], [-4.69, 3.31, 25.02], [-2.35, 6.62, 25.21], [-2.33, 4.82, 26.85], [-2.32, 1.5, 27.07], [-4.85, 2.92, 29.02], [-4.63, 6.57, 28.16], [-2.35, 3.46, 28.9], [-2.29, 5.74, 29.95], [-7.05, 5.43, 7.51], [-0.0, 3.08, 8.55], [-0.01, 6.52, 8.86], [-7.05, 3.47, 8.57], [-7.05, 1.42, 10.04], [-7.05, 4.7, 10.54], [-0.0, 0.04, 11.94], [-0.01, 3.27, 12.0], [-7.05, 6.62, 11.93], [-7.05, 4.98, 13.58], [-7.05, 1.66, 13.58], [0.0, 3.32, 15.24], [0.0, 0.0, 15.24], [-7.05, 3.32, 15.24], [-7.05, 1.66, 16.9], [-7.05, 4.98, 16.9], [0.0, 0.0, 18.57], [0.0, 3.32, 18.57], [-7.05, 0.0, 18.57], [-7.05, 4.98, 20.23], [-7.05, 1.66, 20.23], [0.0, 3.32, 21.89], [0.0, 0.0, 21.89], [-7.05, 3.32, 21.89], [-7.05, 1.66, 23.55], [-7.05, 4.98, 23.55], [-0.01, 0.03, 25.18], [-0.03, 3.31, 25.01], [-7.05, 6.63, 25.16], [-7.07, 4.68, 26.61], [-7.06, 1.48, 27.03], [-9.22, 2.97, 29.12], [-0.03, 6.62, 28.09], [-7.04, 3.41, 28.51], [-7.02, 5.54, 29.55], [-7.04, 1.49, 42.89], [-5.81, 3.08, 42.21], [-8.28, 3.08, 42.21], [-3.95, 1.99, 42.26], [-0.74, 1.99, 42.26], [-7.04, 6.58, 41.35], [-7.04, 3.2, 40.39], [-1.08, 1.6, 40.03], [-3.62, 1.6, 40.03], [-8.61, 0.48, 39.65], [-5.48, 0.48, 39.65], [-7.04, 1.76, 38.71], [-7.04, 4.96, 37.99], [-5.8, 0.05, 37.45], [-8.28, 0.05, 37.45], [-8.62, 2.28, 37.12], [-5.47, 2.27, 37.12], [-7.03, 3.54, 36.19], [-7.04, 0.04, 35.48], [-5.79, 1.77, 34.94], [-8.32, 1.81, 34.94], [-3.84, 0.8, 34.59], [-0.86, 0.78, 34.55], [-6.93, 5.1, 33.9], [-7.15, 1.72, 32.96], [-0.9, 6.46, 32.56], [-3.92, 6.61, 32.53], [-9.14, 5.05, 31.34], [-5.73, 5.53, 32.02], [-7.77, 6.51, 32.14], [-2.35, 4.82, 42.89], [-1.11, 6.4, 42.21], [-3.58, 6.4, 42.21], [-8.65, 5.31, 42.26], [-5.44, 5.31, 42.26], [-2.35, 3.26, 41.35], [-2.35, 6.52, 40.39], [-5.77, 4.92, 40.03], [-8.31, 4.92, 40.03], [-3.91, 3.8, 39.65], [-0.78, 3.8, 39.65], [-2.34, 5.08, 38.71], [-2.35, 1.64, 37.99], [-1.11, 3.37, 37.45], [-3.58, 3.38, 37.45], [-3.92, 5.6, 37.12], [-0.77, 5.59, 37.12], [-2.34, 0.23, 36.22], [-2.31, 3.4, 35.52], [-1.11, 5.16, 34.9], [-3.58, 5.15, 34.94], [-8.67, 4.02, 34.55], [-5.35, 3.9, 34.62], [-2.38, 1.78, 33.15], [-2.5, 5.01, 32.93], [-5.73, 3.33, 32.53], [-8.54, 3.28, 32.49], [-4.12, 2.05, 31.7], [-0.71, 1.89, 31.65], [-2.4, 2.75, 30.56]], "relaxed_positions_A": [[-2.35, 5.43, 7.51], [-4.7, 3.08, 8.55], [-4.7, 6.52, 8.86], [-2.35, 3.47, 8.57], [-2.35, 1.42, 10.04], [-2.35, 4.7, 10.54], [-4.7, 0.04, 11.94], [-4.7, 3.27, 12.0], [-2.35, 6.62, 11.93], [-2.35, 4.98, 13.58], [-2.35, 1.66, 13.58], [-4.7, 3.32, 15.24], [-4.7, 0.0, 15.24], [-2.35, 3.32, 15.24], [-2.35, 1.66, 16.9], [-2.35, 4.98, 16.9], [-4.7, 0.0, 18.57], [-4.7, 3.32, 18.57], [-2.35, 0.0, 18.57], [-2.35, 4.98, 20.23], [-2.35, 1.66, 20.23], [-4.7, 3.32, 21.89], [-4.7, 0.0, 21.89], [-2.35, 3.32, 21.89], [-2.35, 1.66, 23.55], [-2.35, 4.98, 23.55], [-4.69, 0.02, 25.24], [-4.67, 3.29, 25.07], [-2.34, 6.62, 25.23], [-2.33, 4.84, 26.85], [-2.31, 1.51, 27.07], [-4.84, 2.92, 29.0], [-4.61, 6.56, 28.18], [-2.34, 3.44, 28.96], [-2.29, 5.75, 29.97], [-7.05, 5.43, 7.51], [-0.0, 3.08, 8.55], [-0.01, 6.52, 8.86], [-7.05, 3.47, 8.57], [-7.05, 1.42, 10.04], [-7.05, 4.7, 10.54], [-0.0, 0.04, 11.94], [-0.01, 3.27, 12.0], [-7.05, 6.62, 11.93], [-7.05, 4.98, 13.58], [-7.05, 1.66, 13.58], [0.0, 3.32, 15.24], [0.0, 0.0, 15.24], [-7.05, 3.32, 15.24], [-7.05, 1.66, 16.9], [-7.05, 4.98, 16.9], [0.0, 0.0, 18.57], [0.0, 3.32, 18.57], [-7.05, 0.0, 18.57], [-7.05, 4.98, 20.23], [-7.05, 1.66, 20.23], [0.0, 3.32, 21.89], [0.0, 0.0, 21.89], [-7.05, 3.32, 21.89], [-7.05, 1.66, 23.55], [-7.05, 4.98, 23.55], [-0.0, 0.02, 25.18], [-0.02, 3.3, 25.04], [-7.04, 6.62, 25.17], [-7.07, 4.69, 26.62], [-7.07, 1.48, 27.03], [-9.22, 2.98, 29.11], [-0.02, 6.61, 28.12], [-7.03, 3.42, 28.52], [-6.99, 5.53, 29.56], [-7.07, 1.45, 42.93], [-5.84, 3.03, 42.26], [-8.31, 3.03, 42.26], [-3.98, 1.94, 42.31], [-0.77, 1.94, 42.31], [-7.07, 6.53, 41.4], [-7.07, 3.15, 40.44], [-1.11, 1.55, 40.08], [-3.65, 1.55, 40.07], [-8.64, 0.43, 39.7], [-5.51, 0.43, 39.7], [-7.07, 1.71, 38.76], [-7.07, 4.91, 38.04], [-5.83, 0.0, 37.5], [-8.31, 0.01, 37.5], [-8.65, 2.23, 37.17], [-5.5, 2.22, 37.17], [-7.07, 3.5, 36.26], [-7.05, 0.01, 35.49], [-5.82, 1.78, 34.99], [-8.32, 1.79, 34.99], [-3.88, 0.79, 34.63], [-0.87, 0.76, 34.61], [-6.99, 5.13, 33.79], [-7.16, 1.76, 33.02], [-0.89, 6.51, 32.6], [-3.92, 6.69, 32.54], [-9.14, 5.11, 31.35], [-5.72, 5.59, 32.01], [-7.8, 6.61, 32.11], [-2.38, 4.77, 42.93], [-1.14, 6.36, 42.26], [-3.61, 6.36, 42.26], [-8.68, 5.26, 42.31], [-5.47, 5.26, 42.31], [-2.38, 3.21, 41.4], [-2.38, 6.47, 40.44], [-5.8, 4.88, 40.08], [-8.34, 4.88, 40.07], [-3.94, 3.76, 39.7], [-0.81, 3.75, 39.7], [-2.37, 5.03, 38.76], [-2.38, 1.59, 38.04], [-1.13, 3.32, 37.5], [-3.61, 3.33, 37.5], [-3.95, 5.55, 37.17], [-0.8, 5.55, 37.17], [-2.37, 0.19, 36.25], [-2.35, 3.36, 35.5], [-1.14, 5.15, 34.94], [-3.6, 5.13, 34.96], [-8.68, 4.02, 34.61], [-5.43, 3.93, 34.66], [-2.37, 1.81, 33.2], [-2.52, 5.03, 32.94], [-5.75, 3.38, 32.52], [-8.51, 3.36, 32.49], [-4.14, 2.1, 31.73], [-0.68, 1.93, 31.69], [-2.39, 2.71, 30.61]], "largest_force_eV_per_A": 0.025}, "notes_on_the_results": {"warnings": ["Alone, the slab of Ca₃PN has states deep in its gap, as a face that isn't fully reconstructed does. Its bare levels, the dipole and the work may therefore be far from a real surface's, and so may the line-up where the crystals hardly bond.", "The Fermi level has reached r²SCAN's own valence band, whose carriers hold it back, so the barriers are less sure. The edges are read just behind the relaxed atoms.", "A negative barrier's size isn't reliable, since the edges were corrected after the charge had settled, and the k-mesh misses the band's extremum. It means that there is little or no barrier, and that the other is about the gap.", "The joined cell has rearranged, moving an atom of Ni in NiS by 1.3 Å, and another search could end elsewhere."]}, "run_times": ["structure search with the learned potential PET-MAD and D3 (130 atoms): 244 s on 16 vCPUs (AMD EPYC).", "r²SCAN+rVV10 potentials and edges of a bulk crystal in our DFT code (5 atoms): 4 s on 16 vCPUs (AMD EPYC).", "HSE06 band edges of a bulk crystal in our DFT code (5 atoms): 7 s on 16 vCPUs (AMD EPYC).", "r²SCAN+rVV10 relaxation of a slab in our DFT code, 3 runs (60 to 130 atoms): 145 to 981 s each on 16 vCPUs (Intel Xeon).", "r²SCAN+rVV10 single point of a slab in our DFT code, 3 runs (60 to 130 atoms): 127 to 509 s each on 16 vCPUs (AMD EPYC, Intel Xeon)."]}